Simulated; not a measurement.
{"property": "segregation of a dopant, solute or vacancy to a planar fault", "host": "Nb", "host_structure": "bcc", "fault": "coherent twin boundary on (1 1 2)", "guest": "Sb on a site of Nb", "series": ["Guests on sites of Nb at the coherent twin boundary on (1 1 2) in bcc Nb"], "definition": "A segregation energy is that of the cell with the guest at a site, less that with it at the reference, 8.8 Å from the fault's middle. A negative one means that the fault binds the guest. The crystal is mirrored across the boundary. As the clean fault relaxed, its two sides moved 0.5 Å sideways from the ideal structure's.", "method": "r²SCAN, with plane waves and PAW, in a fixed periodic cell of 156 sites, in which the faults lie 18 Å apart and the guest 9.3 Å from its images. The learned potential PET-MAD, which knows no charge, relaxed 15 starts, with the guest or its neighbours pushed off each site. r²SCAN relaxed every atom, from each ideal site, keeping each start's symmetry, with each grain's centre held sideways. The plane waves faded out smoothly about a cutoff of 330 eV, with Gaussian smearing of 0.2 eV, and energies are taken to zero width. It was relaxed on 4×4×1 k-points, and its energy is on 7×6×2 (generalised). The DFT code's search for lower electronic states ran on each final structure, on the coarser mesh, and included magnetic ones. PBEsol and RPBE repeated the main sites as single points on r²SCAN's structures, at 300 and 300 eV. The structures were scaled by 0.991 for PBEsol and 1.008 for RPBE, which brings the pure host to that functional's own volume. There is no spin–orbit coupling, and no vibration or temperature. Neighbours are listed out to 3.49 Å, or to 1.22 times the nearest one's distance if that is more.", "known_errors": "These segregation energies haven't been checked against measurements. Wider or longer cells, or denser k-meshes, moved the energies of ten substitutional solutes in nonmagnetic elemental metals by 0.005 eV (5%) on average, and at most by 0.02. Larger cells weren't tried in compounds. A search with three times the starts and no symmetry changed one of 13 cases drawn at random, none of them an interstitial, by over 0.01 eV. That was Ni in TiN, by 0.06, which can leave its site in several directions. A metal's expansion is an estimate, corrected by the finer mesh's stress and a guessed stiffness, and can differ by 0.05 Å from its relaxed structure's.", "doubts": ["Some of these results are doubtful; see the notes after them."], "segregation_energy_on_the_site_nearest_the_fault's_middle_eV": {"r2SCAN": -0.06, "PBEsol": -0.07, "RPBE": -0.076}, "agreement": "The methods agree on the sign. They span 0.016, or 23% of their mean size.", "sites": [{"height_ang": -0.68, "segregation_energy_eV": {"r2SCAN": -0.06, "PBEsol": -0.07, "RPBE": -0.076}, "r2SCAN": {"without_the_guest": {"neighbours_ang": "1 Nb at 2.805, 2 Nb at 2.842, 2 Nb at 2.861, 1 Nb at 2.908, 4 Nb at 3.060, 1 Nb at 3.242, 2 Nb at 3.380", "bader_charge_e": 0.01}, "neighbours_ang": "1 Nb at 2.884, 2 Nb at 2.889, 1 Nb at 2.898, 1 Nb at 2.908, 1 Nb at 2.944, 2 Nb at 3.051, 2 Nb at 3.095, 1 Nb at 3.200, 2 Nb at 3.339", "move_off_the_site_ang": 0.08, "bader_charge_e": -1.08, "segregation_on_the_coarser_mesh_eV": -0.038}}, {"height_ang": -2.06, "segregation_energy_eV": {"r2SCAN": 0.088, "PBEsol": 0.084, "RPBE": 0.053}, "r2SCAN": {"without_the_guest": {"neighbours_ang": "1 Nb at 2.805, 1 Nb at 2.829, 4 Nb at 2.844, 2 Nb at 2.861, 1 Nb at 3.287, 2 Nb at 3.299, 2 Nb at 3.380", "bader_charge_e": -0.03}, "neighbours_ang": "1 Nb at 2.873, 2 Nb at 2.883, 1 Nb at 2.905, 1 Nb at 2.912, 1 Nb at 2.922, 2 Nb at 2.937, 1 Nb at 3.138, 2 Nb at 3.247, 2 Nb at 3.411", "move_off_the_site_ang": 0.14, "bader_charge_e": -1.11, "segregation_on_the_coarser_mesh_eV": 0.089}}, {"height_ang": -3.38, "segregation_energy_eV": {"r2SCAN": 0.131}, "r2SCAN": {"without_the_guest": {"neighbours_ang": "2 Nb at 2.846, 1 Nb at 2.851, 2 Nb at 2.861, 2 Nb at 2.866, 1 Nb at 2.908, 1 Nb at 3.242, 2 Nb at 3.289, 2 Nb at 3.299, 1 Nb at 3.320", "bader_charge_e": 0.02}, "neighbours_ang": "3 Nb at 2.910, 3 Nb at 2.931, 1 Nb at 2.940, 1 Nb at 2.971, 1 Nb at 3.225, 2 Nb at 3.243, 2 Nb at 3.294, 1 Nb at 3.311", "move_off_the_site_ang": 0.04, "bader_charge_e": -1.07, "segregation_on_the_coarser_mesh_eV": 0.144}}, {"height_ang": -7.44, "segregation_energy_eV": {"r2SCAN": -0.043}, "r2SCAN": {"without_the_guest": {"neighbours_ang": "5 Nb at 2.859, 3 Nb at 2.866, 1 Nb at 3.295, 4 Nb at 3.304, 1 Nb at 3.319", "bader_charge_e": 0.0}, "neighbours_ang": "6 Nb at 2.929, 2 Nb at 2.933, 2 Nb at 3.277, 1 Nb at 3.282, 2 Nb at 3.289, 1 Nb at 3.303", "move_off_the_site_ang": 0.01, "bader_charge_e": -1.08, "segregation_on_the_coarser_mesh_eV": -0.065}}, {"height_ang": -8.78, "role": "the reference", "stands_at_eV": 0.0, "r2SCAN": {"without_the_guest": {"neighbours_ang": "8 Nb at 2.861, 6 Nb at 3.305", "bader_charge_e": 0.0}, "neighbours_ang": "8 Nb at 2.929, 6 Nb at 3.284", "move_off_the_site_ang": 0.0, "bader_charge_e": -1.08}}], "relaxation_volume_at_the_reference_from_the_cell's_pressure_r2SCAN_ang3": 2.4, "clean_fault_r2SCAN": {"energy_mJ_per_m2": 239, "expansion_along_the_normal_ang": 0.03, "volume_for_each_site_ang3": 18.06}, "perfect_crystal_r2SCAN": {"space_group": "Im-3m (229)", "unstrained_cell_to_which_the_indices_refer": {"a_ang": 3.304, "b_ang": 3.304, "c_ang": 3.304, "alpha": 90.0, "beta": 90.0, "gamma": 90.0}, "bulk_modulus_at_fixed_shape_and_sites_GPa": 174}, "structures_r2SCAN": {"about": "The atoms are those nearest the guest, in Å from it, with z along the fault's normal.", "cell_ang": [[0.0, -9.344, 0.0], [8.583, 4.672, 0.0], [0.0, 0.0, 35.13]], "at_a_height_of_-0.68_ang": ["Sb 0.000 0.000 0.000", "Nb -0.521 0.000 2.836", "Nb 0.910 -2.379 -1.363", "Nb 0.910 2.379 -1.363", "Nb -2.897 0.000 0.063", "Nb -1.060 0.000 -2.708", "Nb 2.942 0.000 0.099", "Nb -1.387 2.308 1.434", "Nb -1.387 -2.308 1.434", "Nb 1.517 -2.296 1.417", "Nb 1.517 2.296 1.417", "Nb 1.830 0.000 -2.625", "Nb -1.973 2.345 -1.324", "Nb -1.973 -2.345 -1.324", "Nb 2.396 0.000 2.875", "Nb -3.405 0.000 2.829", "Nb 3.756 -2.340 -1.302", "Nb 3.756 2.340 -1.302", "Nb -0.060 -2.346 -4.012", "Nb -0.060 2.346 -4.012", "Nb 0.075 4.672 0.051", "Nb -3.881 0.000 -2.657", "Nb 0.415 -2.317 4.138", "Nb 0.415 2.317 4.138", "Nb -4.229 2.333 1.439", "Nb -4.229 -2.333 1.439"], "at_the_reference": ["Sb 0.000 0.000 0.000", "Nb 0.973 -2.388 -1.383", "Nb -0.973 2.388 1.383", "Nb 0.973 2.388 -1.383", "Nb -0.973 -2.388 1.383", "Nb 0.971 0.000 2.764", "Nb -0.971 0.000 -2.764", "Nb 2.931 0.000 -0.004", "Nb -2.931 0.000 0.004", "Nb 1.895 0.000 -2.682", "Nb -1.895 0.000 2.682", "Nb 1.899 -2.320 1.340", "Nb -1.899 2.320 -1.340", "Nb 1.899 2.320 1.340", "Nb -1.899 -2.320 -1.340", "Nb 0.000 4.672 0.000", "Nb 3.815 0.000 2.708", "Nb -3.815 0.000 -2.708", "Nb -3.832 2.341 1.345", "Nb 3.832 -2.341 -1.345", "Nb -3.832 -2.341 1.345", "Nb 3.832 2.341 -1.345", "Nb 0.006 -2.338 4.068", "Nb -0.006 -2.338 -4.068", "Nb 0.006 2.338 4.068", "Nb -0.006 2.338 -4.068"]}, "notes_on_the_results": {"doubts": ["The two farthest sites differ by 0.043 eV, or 33% of the largest energy near the fault, so the reference is that uncertain."]}, "run_times": ["r²SCAN relaxation of the perfect crystal, in the DFT code (1 atoms): 10 s on 8 vCPUs (AMD EPYC).", "a search of a boundary's structures on the learned potential PET-MAD (26 atoms): 52 s on 16 vCPUs (AMD EPYC).", "r²SCAN relaxation of a fault, with single points of it and of the perfect crystal, in the DFT code (26 atoms): 2,596 s on 16 vCPUs (Intel Xeon).", "a search of a guest's sites and forms on the learned potential PET-MAD (156 atoms): 55 s on 16 vCPUs (AMD EPYC).", "r²SCAN runs of the wide cell without a guest, in the DFT code, 2 runs (156 atoms): 183 to 1,792 s each on 16 vCPUs (AMD EPYC 9755).", "r²SCAN relaxation and single point of a guest at one site, in the DFT code, 5 runs (156 atoms): 856 to 2,269 s each on 32 vCPUs (AMD EPYC, AMD EPYC 9755).", "PBEsol search for the perfect crystal's volume, in the DFT code (1 atoms): 4 s on 8 vCPUs (AMD EPYC).", "PBEsol single points on r²SCAN's structures, in the DFT code, 3 runs (156 atoms): 748 to 831 s each on 16 vCPUs (AMD EPYC, Intel Xeon).", "RPBE search for the perfect crystal's volume, in the DFT code (1 atoms): 4 s on 8 vCPUs (AMD EPYC).", "RPBE single points on r²SCAN's structures, in the DFT code, 3 runs (156 atoms): 762 to 1,157 s each on 16 vCPUs (AMD EPYC, Intel Xeon 6975P-C)."]}